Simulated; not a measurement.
{"material": "P-3m1 NiTe₂(0001) on P-6m2 InSe(0001)", "family": "metals on semiconductors and insulators", "design": {"substrate": "InSe P-6m2", "film": "NiTe2", "fit": 1}, "method": "One abrupt interface between two stoichiometric slabs in vacuum, at 0 K, with the film strained to the substrate. Indices are on the axes of each space group's standard setting. Each crystal was relaxed beforehand in r²SCAN+rVV10 in VASP. The learned potential PET-MAD ranked its faces and endings, and with D3 chose the arrangement, and but for magnetic metals and some other magnets set the film's thinning and inner displacements and each slab's far face, which DFT holds as they are. r²SCAN+rVV10 in our DFT code (PAW, 480 eV, dipole correction) relaxed up to 6 Å on each side of the interface, and the same atoms of each slab alone, for up to three pairs of endings. The values are those of the pair with the highest work of separation less the cost of its two cuts, which is the potential's less what the bare slabs gain in DFT. Band edges are those of the unstrained bulk crystals in HSE06, plus any spin–orbit shift from r²SCAN in VASP, lined up by the atoms' potentials in each slab's middle, and followed to the interface along any field there.", "check_against_measurements": {"summary": "The barriers were compared with published measurements on 249 pairs, whatever face was measured and with a pair's two barriers related by its measured gap, and were 0.45 eV off for electrons and 0.53 for holes (root mean square), with the largest misses on wide gaps. Their differences between two substrates under one metal beat predicting none, though for electrons only narrowly without the gaps of over 5 eV, but those between two metals on one substrate didn't: they were 0.44 eV off against 0.38, though 70% of those measured at 0.2 eV or more had the right sign. The works were compared with those of 62 pairs, mostly from liquid drops on ceramics or glass and then raised by 28% (the median by which the solid metals' calculated surface energies exceed their liquids' measured surface tensions), and were 0.76 J/m² too high on average, most of all on nitrides, SiC and diamond, and their differences were worse than predicting none (1.04 against 0.54 J/m²). The dipole is unchecked. Where two metals' barriers were calculated to differ by 0.65 eV or more, the measured difference was typically a third of that, so a ranking of metals is the calculation's, and may not hold in real contacts. The 25 electron barriers that were calculated at 0.6 eV or less, with 1.5 eV or more for holes, were 0.5 eV too low on average. About a fifth of the library was added after this comparison: most of its magnets, ordered alloys and semimetals, every crystal of over 24 atoms, and those with Pr, Nd or a noble gas. Eleven electron barriers with those metals, seven of them Cr's, were then 0.77 eV off, or 0.43 without Cr on BN, which was 2.2 eV too low. Three more were stopped unfinished.", "properties": {"electron barrier": {"bar": "missed, with an error in a change of substrate of 0.63 eV, against a bar of 0.40 and 1.31 for predicting no change", "least_change_taken_as_resolved": "0.65 eV"}, "hole barrier": {"bar": "missed, with an error in a change of substrate of 0.80 eV, against a bar of 0.40 and 1.71 for predicting no change", "least_change_taken_as_resolved": "0.8 eV"}}, "failed": {"a barrier's change between two metals on one substrate": "an error of 0.44 eV, against a bar of 0.40 and 0.38 for predicting no change", "work of separation": "an error in a change of 1.04 J/m², against a bar of 0.45 and 0.54 for predicting no change"}}, "known_limit": "Against measurements of liquid metals on crystals with a gap, this method's works of separation did worse than predicting no change. They are those of ideal, clean faces, and can be many times the measured ones, above all on diamond, SiC and nitrides.", "warnings": ["Nothing tests how far the two crystals would react in time, or whether this interface could be grown. Other faces, endings or oxygen contents can give very different values."], "caution": "Some of these results are doubtful; see the notes after them.", "substrate": {"formula": "InSe", "space_group": "P-6m2", "lattice_lengths_A": [4.026, 4.026, 16.891], "face": "(0001)", "cells_in_the_ending": 1, "outer_planes_before_relaxing": "Se, In at 1.3 Å", "on_the_relaxed_bare_face": "each element's outermost atom lies at a depth of 0.0 Å for Se and 1.3 Å for In", "hse06_gap_eV": 1.1, "r2scan_rvv10_gap_without_spin_orbit_coupling_eV": 0.79, "spin_orbit_coupling_included": true, "bare_ionisation_energy_eV": 5.66, "bare_electron_affinity_eV": 4.56}, "film": {"formula": "NiTe2", "space_group": "P-3m1", "lattice_lengths_A": [3.849, 3.849, 5.288], "face": "(0001)", "cells_in_the_ending": 1, "outer_planes_before_relaxing": "Te, Ni at 1.3 Å, Te at 2.6 Å", "on_the_relaxed_bare_face": "each element's outermost atom lies at a depth of 0.0 Å for Te and 1.2 Å for Ni", "note": "The lattice lengths are the unstrained crystal's, and the bare levels the strained film's.", "bare_work_function_eV": 4.71}, "fit": "1 cell of NiTe₂(0001) on 1 of InSe(0001), with [2-1-10] along [11-20], in 14.0 Å² and 25 atoms; the film is strained by +4.6% and +4.6% in the plane and −6.3% along its normal", "values": {"electron_barrier_eV": 0.08, "hole_barrier_eV": 1.02, "work_of_separation_J_per_m2": 0.32, "shortest_distance_across_A": 3.71, "interface_dipole_eV": 0.06}, "standard_errors": {"electron_barrier_eV": 0.2, "hole_barrier_eV": 0.2, "interface_dipole_eV": 0.2}, "definitions": {"electron_barrier_eV": "The substrate's conduction edge less the Fermi level.", "hole_barrier_eV": "The Fermi level less the substrate's valence edge.", "work_of_separation_J_per_m2": "The energy to part the interface into two relaxed slabs, with the film still strained.", "shortest_distance_across_A": "The shortest distance between an atom of the substrate and one of the film.", "interface_dipole_eV": "How far joining raises the film's levels against the substrate's, from where a common vacuum level puts them.", "standard_errors": "Rough allowances for tied endings, a field in a slab, charge in r²SCAN's bands or a semimetal's gap on the k-mesh. They aren't statistical, and leave out the method's own error."}, "search": ["the learned potential PET-MAD, with D3's dispersion, relaxed 32 placings, and has a work of separation of 0.39 J/m² for this one", "InSe ends, before relaxing and in one cell of its face, in Se, In at 1.3 Å", "NiTe₂ ends, before relaxing and in one cell of its face, in Te, Ni at 1.3 Å, Te at 2.6 Å"], "other_endings": [], "bonding": "shortest distance across 3.71 Å (Te–Se, the film's atom first); contacts within 1.17 times their covalent radii and 0.7 Å of both atoms' shortest: none", "structure": {"cell_A": [[4.026, 0.0, 0.0], [-2.013, 3.487, 0.0], [0.0, 0.0, 60.48]], "symbols": "Se In In Se Se In In Se Se In In Se Se In In Se Te Ni Te Te Ni Te Te Ni Te", "substrate_atoms": 16, "positions_from_the_learned_potential_A": [[0.0, 0.01, 7.23], [0.0, 2.33, 8.51], [0.0, 2.32, 11.29], [0.0, 0.0, 12.56], [2.01, 1.16, 15.68], [0.0, 0.0, 16.95], [0.0, 0.0, 19.74], [2.01, 1.16, 21.01], [0.0, 0.0, 24.13], [0.0, 2.32, 25.4], [0.0, 2.32, 28.19], [0.0, 0.0, 29.45], [2.01, 1.16, 32.57], [2.01, 3.49, 33.84], [-2.01, 3.48, 36.64], [2.02, 1.16, 37.92], [2.05, 1.18, 53.25], [0.04, 0.01, 52.01], [0.04, 2.34, 50.81], [2.04, 1.18, 48.23], [0.03, 0.02, 47.01], [0.03, 2.34, 45.78], [2.03, 1.17, 43.2], [0.02, 0.01, 41.98], [0.02, 2.33, 40.77]], "relaxed_positions_A": [[0.0, 0.01, 7.23], [0.0, 2.33, 8.51], [0.0, 2.32, 11.29], [0.0, 0.0, 12.56], [2.01, 1.16, 15.68], [0.0, 0.0, 16.95], [0.0, 0.0, 19.74], [2.01, 1.16, 21.01], [0.0, 0.0, 24.13], [0.0, 2.32, 25.4], [0.0, 2.32, 28.19], [0.0, 0.0, 29.45], [2.01, 1.16, 32.57], [2.01, 3.49, 33.83], [-2.01, 3.49, 36.62], [2.01, 1.16, 37.88], [2.02, 1.19, 53.28], [0.01, 0.03, 52.05], [0.01, 2.36, 50.85], [2.01, 1.19, 48.26], [0.0, 0.03, 47.04], [0.0, 2.36, 45.82], [2.05, 1.16, 43.25], [0.03, 0.0, 42.0], [0.03, 2.33, 40.79]], "largest_force_eV_per_A": 0.025}, "notes_on_the_results": {"warnings": ["The Fermi level has reached r²SCAN's own conduction band, whose carriers hold it back, so the barriers are less sure. The edges are read just behind the relaxed atoms."]}, "run_times": ["structure search with the learned potential PET-MAD and D3 (25 atoms): 84 s on 16 vCPUs (AMD EPYC).", "r²SCAN+rVV10 potentials and edges of a bulk crystal in our DFT code (8 atoms): 7 s on 16 vCPUs (AMD EPYC).", "HSE06 band edges of a bulk crystal in our DFT code (8 atoms): 10 s on 16 vCPUs (AMD EPYC).", "r²SCAN+rVV10 relaxation of a slab in our DFT code, 3 runs (9 to 25 atoms): 27 to 139 s each on 16 vCPUs (Intel Xeon).", "r²SCAN+rVV10 single point of a slab in our DFT code, 3 runs (9 to 25 atoms): 23 to 150 s each on 16 vCPUs (Intel Xeon)."]}